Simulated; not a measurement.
{"formula": "Fr3Pb2F7", "space_group": "I4/mmm", "property": "orbital make-up of the electronic states", "method": {"name": "r²SCAN, with Löwdin's projections of the states", "program": "our DFT code", "known_error": "In our tests on 61 crystals, our DFT code and VASP agreed within 0.05 eV on a centre and 1 point on a share nine times in ten, but another choice of orbitals often changes a share by 10 to 60% of itself, and typically moves a centre by 0.1 eV, or by 0.3 for an early metal's d and 0.7 for a metal's p."}, "notes": ["Our DFT code projects the states on free atoms' orbitals, made orthogonal by Löwdin's method, and our own script averages over energy, so counts and shares are approximate.", "A shell's centre is the mean energy of the middle 80% of its filled states, over all its element's atoms, and its marks are the means around their 10% and 90% points. Its count includes its share of the bonds, so a formally empty shell has one too.", "What a shell has below the lowest energy that is counted, as in the 2s bands of N, O and F, is left out, so its count can be short.", "Energies are from the valence-band top, and states are counted down to −12 eV, or −17 for Pb 6s. A shell may have gaps between its marks, so its centre is a mean and needn't be a level. Weight in a distant band can pull a mark far out, and the centre too.", "The shares of the highest filled and the lowest empty state are means over any states that are degenerate with them. Those within 0.3 eV can differ, since a flatter band nearby can outweigh that state.", "The rest of the states lies in shells that aren't named, such as most elements' outer s, or in no orbital, as between the atoms. Most metals' empty p shells aren't projected on, so their neighbours' counts and shares take in part of that weight.", "These states are calculated without spin–orbit coupling, which would split Pb 6p.", "The remaining notes are on the crystal's structure and ground state.", "Nearly all the compounds of Fr from which the hull is built are copies of like elements' compounds, so a missing competing phase is likelier than usual.", "Without spin–orbit coupling, the gap in r²SCAN of a halide of Tl or Pb is typically about 10% too narrow.", "With spin–orbit coupling a gap in r²SCAN is usually too narrow, so it needn't be nearer the real one than the gap without."], "structure": {"cell": {"a": 4.851, "c": 24.954}, "sites": [["Fr", "2a", 0, 0, 0], ["Fr", "4e", 0, 0, 0.1866], ["Pb", "4e", 0, 0, 0.4015], ["F", "2b", 0, 0, 0.5], ["F", "4e", 0, 0, 0.3053], ["F", "8g", 0, 0.5, 0.0979]], "relaxed_in": "r²SCAN", "starting_structure": "a guess, made by putting other elements into another crystal's structure, with its cell estimated from like compounds, by learned potentials and a fit to DFT's volumes"}, "values": {"filled_shells": {"Pb 6s": {"electrons_per_atom": 1.9, "centre_eV": -5.59, "lower_mark_eV": -8.1, "upper_mark_eV": -0.9}, "Pb 6p": {"electrons_per_atom": 0.7, "centre_eV": -4.59, "lower_mark_eV": -6.8, "upper_mark_eV": -2.6}, "F 2p": {"electrons_per_atom": 5.7, "centre_eV": -3.52, "lower_mark_eV": -5.1, "upper_mark_eV": -2.7}}, "shares_within_0.3_eV_of_the_valence_band_top_percent": {"F 2p": 58, "Pb 6s": 38, "Pb 6p": 2, "the rest": 1}, "shares_within_0.3_eV_of_the_conduction_band_bottom_percent": {"Pb 6p": 61, "F 2p": 3, "Pb 6s": 1, "the rest": 35}, "shares_of_the_highest_filled_state_percent": {"F 2p": 59, "Pb 6s": 39, "the rest": 1}, "shares_of_the_lowest_empty_state_percent": {"Pb 6p": 79, "F 2p": 1, "the rest": 21}}, "ground_state": {"method": "r²SCAN", "program": "our DFT code", "energy_above_hull_meV_per_atom": 1, "magnetic_order": "none"}, "run_times": {"this_property": ["Our DFT code, r²SCAN single point with density of states (12 atoms, 6×6×6 k-mesh, 12×12×12 k-mesh for the density of states): 21 s on 16 vCPUs (AMD EPYC)."]}}